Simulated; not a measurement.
{"material": "R-3m KLaO₂(0001) on R3m Sb₂TeSe₂(0001)", "family": "junctions of semiconductors and insulators", "design": {"substrate": "Sb2TeSe2", "film": "KLaO2", "fit": 1}, "method": "One abrupt interface between two stoichiometric slabs in vacuum, at 0 K, with the film strained to the substrate. Indices are on the axes of each space group's standard setting. Each crystal was relaxed beforehand in r²SCAN+rVV10 in VASP. The learned potential PET-MAD ranked its faces and endings, and with D3 chose the arrangement, and but for magnetic metals and some other magnets set the film's thinning and inner displacements and each slab's far face, which DFT holds as they are. r²SCAN+rVV10 in our DFT code (PAW, 480 eV, dipole correction) relaxed up to 6 Å on each side of the interface, and the same atoms of each slab alone, for up to three pairs of endings. The values are those of the pair with the highest work of separation less the cost of its two cuts, which is the potential's less what the bare slabs gain in DFT. Band edges are those of the unstrained bulk crystals in HSE06, plus any spin–orbit shift, lined up by the atoms' potentials in each slab's middle, and followed to the interface along any field there. The spin–orbit shifts of Sb₂TeSe₂ are HSE06's own, on that build. They're how far the whole zone's edges move, against the mean potential, when the coupling is turned on. The spin–orbit shifts of KLaO₂ are from r²SCAN in VASP. A bare slab's levels follow its field only until a band edge reaches the Fermi level, but the dipole follows it all the way, as the joined cell's levels do.", "check_against_measurements": {"summary": "The valence offsets were compared with published measurements on 103 pairs, whatever face was measured, and the conduction offsets on 40, many of them derived from measured gaps. They were 0.91 and 0.93 eV off (root mean square). Half of the valence offsets were within 0.38 eV, but 19 missed by over 1 eV, and the worst by 3.9 eV. Sorted afterwards, those with a face that is said to be made neutral by a partly filled plane, or with a warning of a field, did no better than predicting no change, and those with a gap of over 6 eV were about 1.2 eV off. The work and the dipole are unchecked. About a fifth of the library was added after this comparison: most of its magnets, ordered alloys and semimetals, every crystal of over 24 atoms, and those with Pr, Nd or a noble gas.", "properties": {"valence offset": {"bar": "missed, with a mean error in a change of 0.92 eV, against a bar of 0.35 and 1.76 for predicting no change", "least_change_taken_as_resolved": "0.95 eV"}, "conduction offset": {"bar": "missed, with a mean error in a change of 0.70 eV, against a bar of 0.35 and 1.42 for predicting no change", "least_change_taken_as_resolved": "0.95 eV"}}}, "known_limit": "Our DFT code often warns that a k-mesh, which is shifted off Γ, lacks the crystal's symmetry. For 107 bulk crystals with that warning, the HSE06 gaps were within 0.1 eV of VASP's. Its effect on the slabs is untested.", "warnings": ["Nothing tests how far the two crystals would react in time, or whether this interface could be grown. Other faces, endings or oxygen contents can give very different values."], "caution": "Some of these results are doubtful; see the notes after them.", "substrate": {"formula": "Sb2TeSe2", "space_group": "R3m", "lattice_lengths_A": [4.113, 4.113, 29.757], "face": "(0001)", "cells_in_the_ending": 1, "outer_planes_before_relaxing": "Te, Sb at 1.8 Å", "on_the_relaxed_bare_face": "each element's outermost atom lies at a depth of 0.0 Å for Te, 1.8 Å for Sb and 3.6 Å for Se", "hse06_gap_eV": 0.33, "r2scan_rvv10_gap_without_spin_orbit_coupling_eV": 0.57, "spin_orbit_coupling_included": true, "bare_ionisation_energy_eV": null, "bare_electron_affinity_eV": null}, "film": {"formula": "KLaO2", "space_group": "R-3m", "lattice_lengths_A": [3.703, 3.703, 18.497], "face": "(0001)", "cells_in_the_ending": 2, "outer_planes_before_relaxing": "K, O₂ at 1.9 Å", "on_the_relaxed_bare_face": "each element's outermost atom lies at a depth of 0.0 Å for K, 1.5 Å for O and 2.7 Å for La", "note": "The lattice lengths are the unstrained crystal's, and the bare levels the strained film's.", "hse06_gap_eV": 5.13, "r2scan_rvv10_gap_without_spin_orbit_coupling_eV": 4.18, "spin_orbit_coupling_included": true, "bare_ionisation_energy_eV": 2.23, "bare_electron_affinity_eV": -2.9}, "fit": "4 cells of KLaO₂(0001) on 3 of Sb₂TeSe₂(0001), with [11-20] along [10-10], in 44.0 Å² and 93 atoms; the film is strained by −3.8% and −3.8% in the plane and +2.7% along its normal", "values": {"valence_offset_eV": 0.24, "conduction_offset_eV": 5.04, "work_of_separation_J_per_m2": 0.31, "shortest_distance_across_A": 3.54, "interface_dipole_eV": -2.48, "alignment": "staggered (type II), with the lower conduction edge in Sb₂TeSe₂ and the higher valence edge in KLaO₂"}, "standard_errors": {"valence_offset_eV": 0.2, "conduction_offset_eV": 0.2, "interface_dipole_eV": 0.2}, "definitions": {"valence_offset_eV": "The film's valence edge less the substrate's.", "conduction_offset_eV": "The film's conduction edge less the substrate's.", "work_of_separation_J_per_m2": "The energy to part the interface into two relaxed slabs, with the film still strained.", "shortest_distance_across_A": "The shortest distance between an atom of the substrate and one of the film.", "interface_dipole_eV": "How far joining raises the film's levels against the substrate's, from where a common vacuum level puts them.", "standard_errors": "Rough allowances for tied endings, a field in a slab, charge in r²SCAN's bands or a semimetal's gap on the k-mesh. They aren't statistical, and leave out the method's own error."}, "search": ["the learned potential PET-MAD, with D3's dispersion, relaxed 32 placings, and has a work of separation of 0.65 J/m² for this one", "Sb₂TeSe₂ ends, before relaxing and in one cell of its face, in Te, Sb at 1.8 Å", "KLaO₂(0001) is made neutral by a partly filled outer plane, and ends, before relaxing and in 2 cells of its face, in K, O₂ at 1.9 Å"], "other_endings": [], "bonding": "shortest distance across 3.54 Å (K–Te, the film's atom first); contacts within 1.17 times their covalent radii and 0.7 Å of both atoms' shortest: K–Te 6.8 per nm² at 3.54–3.99 Å", "structure": {"cell_A": [[0.0, 7.125, 0.0], [-6.17, -3.562, 0.0], [0.0, 0.0, 61.44]], "symbols": "Se Sb Se Sb Te Se Sb Se Sb Te Se Sb Se Sb Te Se Sb Se Sb Te Se Sb Se Sb Te Se Sb Se Sb Te Se Sb Se Sb Te Se Sb Se Sb Te Se Sb Se Sb Te K O O La La O O K K O O La La O O K K O O La La O O K K O O La La O O K K O O La La O O K K O O La La O O K", "substrate_atoms": 45, "positions_from_the_learned_potential_A": [[-4.11, 2.37, 6.6], [-2.05, 3.56, 8.1], [-2.05, 1.19, 9.93], [-4.11, 2.37, 11.78], [-4.11, 0.0, 13.55], [-2.06, 1.19, 16.54], [-4.11, 2.37, 18.04], [-4.11, 0.0, 19.85], [-2.06, 1.19, 21.7], [-4.11, 2.37, 23.47], [-4.11, 0.0, 26.45], [-2.06, 1.19, 27.96], [-4.12, 2.36, 29.79], [-6.17, -3.52, 31.6], [-2.05, 1.18, 33.42], [-6.17, -1.19, 6.6], [-4.11, -0.0, 8.1], [-4.11, 4.75, 9.93], [-6.17, -1.19, 11.78], [-6.17, 3.56, 13.55], [-4.11, 4.75, 16.54], [-0.0, 2.37, 18.04], [-6.17, 3.56, 19.85], [-4.11, 4.75, 21.7], [-6.17, -1.19, 23.47], [-6.17, 3.56, 26.45], [-4.11, 4.75, 27.96], [-0.0, 2.4, 29.81], [-2.09, 3.55, 31.63], [-4.14, -2.38, 33.42], [-2.05, 5.94, 6.6], [-6.17, 3.56, 8.1], [-6.16, 1.19, 9.93], [-2.06, 5.94, 11.78], [-2.06, 3.56, 13.55], [-6.17, 1.19, 16.54], [-2.06, 5.94, 18.04], [-2.06, 3.56, 19.85], [-6.17, 1.19, 21.7], [-2.06, 5.94, 23.47], [-2.06, 3.56, 26.45], [-0.0, 4.75, 27.96], [-2.05, 5.93, 29.79], [-4.09, -0.02, 31.62], [-6.16, 1.19, 33.3], [-5.7, -0.63, 54.84], [-3.92, -0.63, 53.04], [-0.64, 1.15, 53.24], [-1.79, 2.93, 52.06], [-4.87, -2.41, 51.77], [-5.96, -0.63, 50.58], [-2.75, 4.71, 50.68], [-0.76, 1.15, 48.76], [-3.85, -0.63, 48.76], [-4.88, -2.41, 46.86], [-1.79, 2.93, 46.86], [-2.82, 4.72, 45.59], [-5.9, -0.63, 45.59], [-0.76, 1.15, 44.33], [-3.85, -0.63, 44.33], [-1.79, 2.93, 42.43], [-4.88, -2.41, 42.43], [-5.86, -0.62, 40.66], [-2.9, 1.16, 40.55], [-3.85, -0.63, 39.14], [-0.77, 1.15, 39.45], [-1.73, 2.93, 38.23], [-5.01, -2.41, 38.03], [-6.16, -0.66, 36.29], [-5.7, 2.93, 54.84], [-3.92, 2.93, 53.04], [-0.64, 4.71, 53.24], [-1.79, -0.63, 52.06], [-4.87, 1.15, 51.77], [-5.96, 2.93, 50.58], [-2.75, 1.15, 50.68], [-0.76, 4.72, 48.76], [-3.85, 2.93, 48.76], [-4.88, 1.15, 46.86], [-1.79, -0.63, 46.86], [-2.82, 1.15, 45.59], [-5.9, 2.93, 45.59], [-0.76, 4.72, 44.33], [-3.85, 2.94, 44.33], [-1.79, -0.63, 42.43], [-4.88, 1.15, 42.43], [-5.86, 2.93, 40.66], [-2.9, 4.72, 40.55], [-3.85, 2.93, 39.14], [-0.78, 4.71, 39.44], [-1.73, -0.62, 38.23], [-5.02, 1.15, 38.02], [-6.16, 2.99, 36.29]], "relaxed_positions_A": [[-4.11, 2.37, 6.6], [-2.05, 3.56, 8.1], [-2.05, 1.19, 9.93], [-4.11, 2.37, 11.78], [-4.11, 0.0, 13.55], [-2.06, 1.19, 16.54], [-4.11, 2.37, 18.04], [-4.11, 0.0, 19.85], [-2.06, 1.19, 21.7], [-4.11, 2.37, 23.47], [-4.11, 0.0, 26.45], [-2.06, 1.19, 27.96], [-4.12, 2.37, 29.81], [-6.17, -3.53, 31.61], [-2.06, 1.19, 33.41], [-6.17, -1.19, 6.6], [-4.11, -0.0, 8.1], [-4.11, 4.75, 9.93], [-6.17, -1.19, 11.78], [-6.17, 3.56, 13.55], [-4.11, 4.75, 16.54], [0.0, 2.37, 18.04], [-6.17, 3.56, 19.85], [-4.11, 4.75, 21.7], [-6.17, -1.19, 23.47], [-6.17, 3.56, 26.45], [-4.11, 4.75, 27.96], [0.0, 2.39, 29.82], [-2.07, 3.55, 31.59], [-4.11, -2.37, 33.41], [-2.05, 5.94, 6.6], [-6.17, 3.56, 8.1], [-6.16, 1.19, 9.93], [-2.06, 5.94, 11.78], [-2.06, 3.56, 13.55], [-6.17, 1.19, 16.54], [-2.06, 5.94, 18.04], [-2.06, 3.56, 19.85], [-6.17, 1.19, 21.7], [-2.06, 5.94, 23.47], [-2.06, 3.56, 26.45], [0.0, 4.75, 27.96], [-2.05, 5.93, 29.81], [-4.09, -0.02, 31.59], [-6.17, 1.19, 33.32], [-5.71, -0.62, 54.9], [-3.93, -0.63, 53.1], [-0.65, 1.16, 53.3], [-1.81, 2.94, 52.12], [-4.88, -2.41, 51.83], [-5.97, -0.62, 50.64], [-2.76, 4.72, 50.74], [-0.78, 1.16, 48.82], [-3.86, -0.62, 48.82], [-4.89, -2.4, 46.92], [-1.8, 2.94, 46.92], [-2.83, 4.72, 45.65], [-5.92, -0.62, 45.65], [-0.78, 1.16, 44.39], [-3.86, -0.62, 44.39], [-1.8, 2.94, 42.49], [-4.89, -2.4, 42.49], [-5.86, -0.62, 40.66], [-2.92, 1.16, 40.54], [-3.86, -0.62, 39.14], [-0.78, 1.16, 39.49], [-1.72, 2.93, 38.21], [-5.04, -2.4, 38.01], [-6.15, -0.65, 36.37], [-5.71, 2.94, 54.9], [-3.93, 2.94, 53.1], [-0.65, 4.72, 53.3], [-1.81, -0.62, 52.12], [-4.88, 1.16, 51.83], [-5.97, 2.94, 50.64], [-2.76, 1.16, 50.74], [-0.78, 4.72, 48.82], [-3.86, 2.94, 48.82], [-4.89, 1.16, 46.92], [-1.8, -0.62, 46.92], [-2.83, 1.16, 45.65], [-5.92, 2.94, 45.65], [-0.78, 4.72, 44.39], [-3.86, 2.94, 44.39], [-1.8, -0.62, 42.49], [-4.89, 1.16, 42.49], [-5.86, 2.94, 40.66], [-2.92, 4.72, 40.53], [-3.86, 2.94, 39.15], [-0.78, 4.72, 39.47], [-1.71, -0.62, 38.21], [-5.04, 1.16, 37.99], [-6.14, 2.97, 36.37]], "largest_force_eV_per_A": 0.019}, "notes_on_the_results": {"warnings": ["The slab of Sb₂TeSe₂ carries a field, by which its levels are put 0.82 eV lower at the interface than in its middle. The values are less sure for that.", "In the slab of Sb₂TeSe₂, the elements' potentials have shifted from the bulk's by amounts that differ by 0.33 eV, and their mean places its edges.", "Alone, the slab of Sb₂TeSe₂ has states deep in its gap, as a face that isn't fully reconstructed does. Its bare levels, the dipole and the work may therefore be far from a real surface's, and so may the line-up where the crystals hardly bond.", "Spin–orbit coupling may close or invert Sb₂TeSe₂'s gap, so its edges may be out by a few tenths of an eV.", "In the slab of KLaO₂, the elements' potentials have shifted from the bulk's by amounts that differ by 0.34 eV, and their mean places its edges.", "Alone, the slab of KLaO₂ has states deep in its gap, as a face that isn't fully reconstructed does. Its bare levels, the dipole and the work may therefore be far from a real surface's, and so may the line-up where the crystals hardly bond.", "In r²SCAN's narrower gaps the two crystals' bands overlap, so charge that passes between them may make the offsets too small.", "The comparison with measurements had no search of the whole zone, and took every spin–orbit shift from r²SCAN, so it doesn't test how the edges of Sb₂TeSe₂ are found here."], "why_null": "Values of bare_ionisation_energy_eV and bare_electron_affinity_eV that aren't known to be sound are left out."}, "run_times": ["structure search with the learned potential PET-MAD and D3 (93 atoms): 140 s on 16 vCPUs (AMD EPYC).", "r²SCAN+rVV10 potentials and edges of a bulk crystal in our DFT code, 2 runs (4 to 5 atoms): 4 to 6 s each on 16 vCPUs (AMD EPYC).", "HSE06 band edges of a bulk crystal in our DFT code, 2 runs (4 to 5 atoms): 6 to 21 s each on 16 vCPUs (AMD EPYC, Intel Xeon).", "r²SCAN+rVV10 relaxation of a slab in our DFT code, 3 runs (45 to 93 atoms): 90 to 1,835 s each on 16 vCPUs (AMD EPYC, Intel Xeon).", "r²SCAN+rVV10 single point of a slab in our DFT code, 3 runs (45 to 93 atoms): 33 to 481 s each on 16 vCPUs (AMD EPYC, Intel Xeon).", "HSE06 band edges of Sb₂TeSe₂, at listed points and over the zone, in our DFT code (5 atoms): 22 s on 16 vCPUs (Intel Xeon).", "HSE06 band edges of Sb₂TeSe₂ over the zone, without and with spin–orbit coupling, each started from r²SCAN, in our DFT code (5 atoms): 251 s on 16 vCPUs (Intel Xeon).", "HSE06 band edges of KLaO₂, at listed points and over the zone, in our DFT code (4 atoms): 11 s on 16 vCPUs (AMD EPYC)."]}